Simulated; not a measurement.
{"subject": "Segregation of Pt to the Σ5 (310)[001] symmetric tilt boundary of Rh (fcc)", "series": ["Guests at the Σ5 (310)[001] symmetric tilt boundary of Rh (fcc), in which the guest changes", "Pt at the grain boundaries of Rh (fcc), in which the boundary changes", "Pt at the Σ5 (310)[001] symmetric tilt boundary of fcc metals, in which the host changes"], "method": "Plane-wave PAW r²SCAN, at a cutoff of 570 eV, with no spin–orbit coupling, zero-point energy or entropy. The periodic cell has 152 sites and one guest for every 0.91 nm² of the boundary, 9.7 Å from its images. Its size is fixed, and its second boundary, whose atoms are held, is 11.8 Å away. The learned potential PET-MAD proposed forms at the boundary from 21 starts. r²SCAN relaxed 6 of those forms, mostly the likeliest to be lowest. The perfect crystal, in a cell of 108 sites, was searched likewise. The starts had the guest both on sites and in holes, and an atom that it replaces goes to the perfect crystal. A guest beside a vacancy wasn't tried, and a large one may lie lower there. Relaxations ran to 0.015 eV/Å, looser than the program's default, on 4 k-points with a Gaussian smearing of 0.25 eV. Each energy is a single point on 28 k-points, at a smearing of 0.15 eV, with a search for lower electronic states, extrapolated to no smearing. In those the program solves a few k-points and interpolates to the rest, which isn't its default, and the search's trials take a coarser mesh. The other cells' meshes are about as dense. The other methods are such single points on r²SCAN's lowest structures, scaled to their own volume of Rh: PBEsol (360 eV, lengths × 0.9943) and RPBE (360 eV, lengths × 1.0142). Neighbours are an element's atoms up to 1.25 times as far as its nearest. A segregation energy is a form's energy less that of the guest's lowest form in the perfect crystal, so a negative one means that the boundary binds it. Whether the guest would dissolve or precipitate isn't tested.", "known_errors": "In our tests on 14 cases in metals, twice the area moved the lowest segregation energy by 0.04 eV on average (6% of the mean size, and at most 0.20 eV), and the change in the work of separation by 0.05 eV on average (5% of the mean size, and at most 0.39 eV). Harder searches on other potentials found a form over 0.05 eV lower, in the bulk or at the boundary, in none of 40 random cases, and on the faces in 1 of 40.", "lab_check": "This sort missed its lab check, of segregation energies in metals. Differences between guests' enthalpies in one metal were off by 0.43 eV, or 139% of their measured size. The median of three of our higher-energy boundaries stood for a polycrystal. Ours is the lowest site's energy at 0 K, while a measurement is made hot, and averages over many sites.", "clean_boundary": {"method": "r²SCAN", "crystal": "fcc", "sigma": 5, "disorientation_deg": 36.87, "energy_J_m2": 1.458, "excess_volume_A": 0.35, "work_of_separation_J_m2": 4.14, "roomiest_hole_radius_A": 2.08, "roomiest_hole_radius_in_the_bulk_A": 1.9, "repeat_in_coincidence_cells": 1, "found_by": "A search of 3,467 trials on interatomic potentials, ranked by the learned PET-MAD, varied the grains' slide, the boundary's number of atoms and its repeat, at the crystal's composition. r²SCAN relaxed the lowest candidates, and this is the lowest of those that ended soundly, or the simplest that ties with it."}, "in_the_perfect_crystal": [{"form": "in place of Rh", "r²SCAN": {"site_without_the_guest": {"neighbours": "12 Rh at a mean 2.69 Å", "Voronoi_volume_A3": 13.7}, "guest_to_neighbours_A": {"Rh": [2.71, 2.71, 2.71, 2.71, 2.71, 2.71, 2.71, 2.71, 2.71, 2.71, 2.71, 2.71]}, "guest_Voronoi_volume_A3": 14.0, "largest_move_of_the_host_A": 0.02, "guest_Bader_charge_e": -0.32}}], "at_the_boundary": [{"form": "in place of Rh, 1.0 Å from the plane (the roomiest site)", "such_places_per_nm2": 8.76, "r²SCAN": {"site_without_the_guest": {"neighbours": "11 Rh at a mean 2.78 Å", "Voronoi_volume_A3": 16.0}, "guest_to_neighbours_A": {"Rh": [2.7, 2.7, 2.73, 2.73, 2.74, 2.74, 2.76, 2.77, 2.78, 2.82, 3.28]}, "guest_Voronoi_volume_A3": 16.3, "largest_move_of_the_host_A": 0.04, "guest_Bader_charge_e": -0.29, "segregation_energy_eV": -0.19}}, {"form": "in place of Rh, 0.6 Å from the plane", "such_places_per_nm2": 8.76, "r²SCAN": {"site_without_the_guest": {"neighbours": "9 Rh at a mean 2.63 Å", "Voronoi_volume_A3": 14.4}, "guest_to_neighbours_A": {"Rh": [2.49, 2.62, 2.63, 2.63, 2.65, 2.71, 2.72, 2.75, 2.75]}, "guest_Voronoi_volume_A3": 14.9, "largest_move_of_the_host_A": 0.05, "guest_Bader_charge_e": -0.36, "segregation_energy_eV": -0.15}}, {"form": "in place of Rh, 1.8 Å from the plane", "such_places_per_nm2": 8.76, "r²SCAN": {"site_without_the_guest": {"neighbours": "10 Rh at a mean 2.64 Å", "Voronoi_volume_A3": 14.3}, "guest_to_neighbours_A": {"Rh": [2.48, 2.61, 2.66, 2.66, 2.66, 2.67, 2.68, 2.69, 2.75, 2.75]}, "guest_Voronoi_volume_A3": 14.7, "largest_move_of_the_host_A": 0.04, "guest_Bader_charge_e": -0.31, "segregation_energy_eV": -0.05}}, {"form": "in place of Rh, 2.9 Å from the plane", "such_places_per_nm2": 8.76, "r²SCAN": {"site_without_the_guest": {"neighbours": "12 Rh at a mean 2.69 Å", "Voronoi_volume_A3": 13.8}, "guest_to_neighbours_A": {"Rh": [2.63, 2.66, 2.7, 2.7, 2.71, 2.72, 2.72, 2.72, 2.72, 2.73, 2.76, 2.76]}, "guest_Voronoi_volume_A3": 14.1, "largest_move_of_the_host_A": 0.04, "guest_Bader_charge_e": -0.32, "segregation_energy_eV": -0.03}}, {"form": "in place of Rh, 2.3 Å from the plane", "such_places_per_nm2": 8.76, "r²SCAN": {"site_without_the_guest": {"neighbours": "11 Rh at a mean 2.67 Å", "Voronoi_volume_A3": 14.2}, "guest_to_neighbours_A": {"Rh": [2.61, 2.61, 2.68, 2.68, 2.7, 2.7, 2.7, 2.72, 2.73, 2.74, 2.77]}, "guest_Voronoi_volume_A3": 14.5, "largest_move_of_the_host_A": 0.03, "guest_Bader_charge_e": -0.3, "segregation_energy_eV": -0.02}}, {"form": "in place of Rh, 3.5 Å from the plane (the tightest site)", "such_places_per_nm2": 8.76, "r²SCAN": {"site_without_the_guest": {"neighbours": "12 Rh at a mean 2.68 Å", "Voronoi_volume_A3": 13.7}, "guest_to_neighbours_A": {"Rh": [2.65, 2.65, 2.69, 2.69, 2.71, 2.71, 2.71, 2.71, 2.71, 2.71, 2.72, 2.8]}, "guest_Voronoi_volume_A3": 14.0, "largest_move_of_the_host_A": 0.04, "guest_Bader_charge_e": -0.3, "segregation_energy_eV": 0.04}}], "lowest_form": {"segregation_energy_eV": {"r²SCAN": -0.19, "PBEsol": -0.19, "RPBE": -0.17}, "agreement": "The methods agree on the sign. In r²SCAN, PBEsol and RPBE the boundary binds the guest. They span 0.02 eV, or 11% of the largest."}, "cohesion": {"method": "The cell is parted at the weakest cut that was found for the clean boundary (others may be as weak) by 13 Å of vacuum, with a dipole correction, and relaxed. The change in the work of separation is the guest's energy on the faces less that in its lowest form at the boundary (Rice and Wang's measure), so a positive one strengthens it and a negative one embrittles it. This is ideal brittle parting, with no plasticity, and it matters only as far as the guest gathers there. r²SCAN relaxed 4 of the potential's forms on the faces.", "lab_check": "This sort passed its lab check, of the sign of a guest's effect on cohesion in metals. Most of those measurements are loose, and the size of the change is unchecked.", "with_the_guest_in_its_lowest_form_on_or_just_under_either_face": {"form": "added, 0.6 Å beyond the outermost plane of a face", "r²SCAN": {"guest_to_neighbours_A": {"Rh": [2.61, 2.62, 2.63, 2.66, 2.67, 2.67]}, "largest_move_of_the_host_A": 0.11, "guest_Bader_charge_e": -0.35, "change_in_work_function_eV": 0.14, "segregation_energy_eV": -0.36}, "change_in_work_of_separation_eV_per_guest": {"r²SCAN": -0.17, "PBEsol": -0.17, "RPBE": -0.21}, "at_this_coverage": {"r²SCAN": {"J_m2": -0.03, "percent_of_the_clean_work": -0.7}}, "agreement": "The methods agree on the sign. In r²SCAN, PBEsol and RPBE it lowers the work of separation of the boundary. They span 0.04 eV, or 19% of the largest."}, "with_the_guest_left_where_that_cut_finds_it": {"form": "in place of Rh, 0.5 Å beneath the outermost plane of a face, though open to the vacuum", "r²SCAN": {"site_without_the_guest": {"neighbours": "8 Rh at a mean 2.65 Å"}, "guest_to_neighbours_A": {"Rh": [2.67, 2.67, 2.68, 2.68, 2.69, 2.69, 2.69, 2.7]}, "largest_move_of_the_host_A": 0.03, "guest_Bader_charge_e": -0.35, "change_in_work_function_eV": 0.04, "segregation_energy_eV": -0.33}, "change_in_work_of_separation_eV_per_guest": {"r²SCAN": -0.14, "PBEsol": -0.13, "RPBE": -0.14}, "at_this_coverage": {"r²SCAN": {"J_m2": -0.02, "percent_of_the_clean_work": -0.6}}, "agreement": "The methods agree on the sign. In r²SCAN, PBEsol and RPBE it lowers the work of this parting, which isn't the easiest. They span 0.01 eV, or 7% of the largest."}}, "structure": {"about": "The lowest form at the boundary, relaxed in r²SCAN, in Å, from the guest outwards. The boundary is normal to z.", "cell": [[7.601, 6.009, 0.0], [-7.601, 6.009, 0.0], [0.0, 0.0, 23.541]], "atoms": "Pt 0.00 0.00 0.00; Rh 1.91 1.12 1.54; Rh -1.91 1.12 1.54; Rh 1.90 -1.92 0.37; Rh -1.90 -1.92 0.37; Rh 1.91 1.79 -0.82; Rh -1.91 1.79 -0.82; Rh 1.90 -0.63 -1.91; Rh -1.91 -0.63 -1.91; Rh 0.00 -2.45 -1.33; Rh 0.00 1.20 -2.54; Rh 0.00 0.60 3.23; Rh 1.90 -1.21 2.72; Rh -1.90 -1.21 2.72; Rh 0.00 -3.00 1.95; Rh 0.00 3.02 1.95; Rh -3.80 -0.01 -0.03; Rh 3.80 -0.01 -0.03; Rh 0.00 3.59 -1.32; Rh 0.00 -1.22 -3.73; Rh 1.90 4.10 0.37; Rh -1.90 4.10 0.37; Rh 3.80 -2.42 -1.31; Rh -3.80 -2.42 -1.31; Rh 1.90 -4.23 -0.82; Rh -1.90 -4.23 -0.82; Rh -3.80 1.19 -2.53; Rh 3.80 1.19 -2.53; Rh -1.90 0.58 -4.31; Rh 1.90 0.58 -4.31; Rh -1.90 3.00 -3.16; Rh 1.90 3.00 -3.16; Rh -1.90 -3.01 -3.16; Rh 1.90 -3.01 -3.16; Rh 0.00 -1.80 4.43; Rh 1.90 2.40 3.81; Rh -1.90 2.40 3.81; Rh 3.80 0.60 3.23; Rh -3.80 0.60 3.23; Rh 3.80 -3.00 1.95; Rh -3.80 -3.00 1.95; Rh -1.90 0.00 5.06; Rh 1.90 0.00 5.06; Rh 0.00 -4.82 -2.53; Rh 3.80 -1.21 -3.73; Rh -3.80 -1.21 -3.73; Rh 0.00 2.39 -4.94; Rh 1.90 -3.62 3.81; Rh -1.90 -3.62 3.81; Rh 0.00 1.80 5.64; Rh 5.70 1.11 1.54; Rh 0.00 6.01 -0.03; Rh -5.70 1.11 1.54; Rh 5.70 -0.62 -1.90; Rh -5.70 -0.62 -1.90; Rh 0.00 4.80 -3.73; Rh -3.80 -1.80 4.44; Rh 3.80 -1.80 4.44; Rh 0.00 4.21 4.44; Rh 0.00 -3.62 -4.94; Rh 0.00 -0.02 -6.13; Rh -1.90 -1.81 -5.56; Rh 1.90 -1.81 -5.56; Rh 0.00 -5.41 3.22; Rh 5.70 -1.21 2.72; Rh -5.70 -1.21 2.72; Rh -3.80 2.39 -4.93; Rh 3.80 2.39 -4.93; Rh 0.00 -0.61 6.84; Rh 1.90 -2.42 6.22; Rh -1.90 -2.42 6.22; Rh -3.80 1.80 5.64; Rh 3.80 1.80 5.64; Rh 0.00 -4.21 5.64; Rh -5.70 0.57 -4.31; Rh 5.70 0.57 -4.31; Rh -1.90 1.77 -6.71; Rh 1.90 1.77 -6.71; Rh -3.80 -0.02 -6.13; Rh 3.80 -0.02 -6.13; Rh -1.90 4.20 -5.56; Rh 1.90 4.20 -5.56; Rh 1.90 3.59 6.22; Rh -1.90 3.59 6.22; Rh -5.70 0.00 5.07; Rh 5.70 0.00 5.07; Rh 0.00 -2.43 -7.34; Rh -1.90 1.20 7.46; Rh 1.90 1.20 7.46; Rh -3.80 -0.61 6.84; Rh 3.80 -0.61 6.84; Rh -1.90 -4.23 -6.71; Rh 1.90 -4.23 -6.71; Rh 0.00 3.58 -7.33; Rh -1.90 -0.61 -7.97; Rh 1.90 -0.61 -7.97; Rh 0.00 5.99 -6.13; Rh 0.00 2.99 8.04; Rh 0.00 -3.02 8.04; Rh -3.80 -2.43 -7.34; Rh 3.80 -2.43 -7.34; Rh 0.00 1.18 -8.55; Rh 0.00 5.40 6.84; Rh 1.90 -1.23 8.61; Rh -1.90 -1.23 8.61; Rh 0.00 0.58 9.24; Rh -3.80 2.99 8.04; Rh 3.80 2.99 8.04; Rh -3.80 1.18 -8.55; Rh 3.80 1.18 -8.55; Rh -5.70 1.20 7.46; Rh 5.70 1.20 7.46; Rh -1.90 2.99 -9.05; Rh 1.90 2.99 -9.05; Rh -1.90 -3.02 -9.05; Rh 1.90 -3.02 -9.05; Rh -5.70 -0.61 -7.97; Rh 5.71 -0.61 -7.97; Rh 0.00 -4.83 -8.55; Rh 0.00 -1.23 -9.83; Rh -3.80 0.58 9.24; Rh 3.80 0.58 9.24; Rh -1.90 2.39 9.87; Rh 1.90 2.39 9.87; Rh 5.70 -1.23 8.61; Rh -5.70 -1.23 8.61; Rh -1.90 0.67 -10.23; Rh 1.90 0.67 -10.23; Rh -3.80 -1.23 -9.83; Rh 3.80 -1.23 -9.83; Rh 0.00 -1.82 10.46; Rh -1.90 -3.62 9.87; Rh 1.90 -3.62 9.87; Rh 0.00 -5.43 9.24; Rh 0.00 4.78 -9.83; Rh -1.90 -0.02 10.96; Rh 1.90 -0.02 10.96; Rh 0.00 4.19 10.46; Rh -3.80 -1.82 10.46; Rh 3.80 -1.82 10.46; Rh -5.70 0.67 -10.23; Rh 5.70 0.67 -10.23; Rh -1.90 -2.33 -11.40; Rh 1.90 -2.33 -11.40; Rh 0.00 1.77 11.73; Rh -1.90 3.68 -11.40; Rh 1.90 3.68 -11.40; Rh -5.70 -0.02 10.96; Rh 5.70 -0.02 10.96; Rh -3.80 1.77 11.73; Rh 3.80 1.77 11.73; Rh 0.00 -4.23 11.73"}, "run_times": ["relaxations with the learned potential PET-MAD, which propose the guest's sites, 3 runs (108 to 152 atoms): 114 to 228 s each on 16 vCPUs (AMD EPYC).", "r²SCAN relaxation, 4 runs (108 to 109 atoms): 147 to 778 s each on 8 vCPUs (AMD EPYC, Intel Xeon).", "r²SCAN single point, with a search for lower electronic states, in the DFT code, 3 runs (108 to 153 atoms): 41 to 204 s each on one H100.", "r²SCAN single point, with a search for lower electronic states, in the DFT code, 7 runs (108 to 152 atoms): 638 to 3,316 s each on 16 vCPUs (AMD EPYC, Intel Xeon, Intel Xeon 6975P-C).", "PBEsol stresses of the perfect crystal, for its lattice, in the DFT code (1 atoms): 6 s on 16 vCPUs (AMD EPYC).", "PBEsol single point, with a search for lower electronic states, in the DFT code, 2 runs (108 atoms): 177 to 236 s each on 8 vCPUs (AMD EPYC).", "RPBE stresses of the perfect crystal, for its lattice, in the DFT code (1 atoms): 5 s on 16 vCPUs (AMD EPYC).", "RPBE single point, with a search for lower electronic states, in the DFT code, 2 runs (108 atoms): 353 to 491 s each on 8 vCPUs (AMD EPYC, Intel Xeon).", "r²SCAN relaxation, 2 runs (152 atoms): 17 to 24 s each on one H200.", "r²SCAN relaxation, 7 runs (152 atoms): 287 to 1,043 s each on 16 vCPUs (AMD EPYC, Intel Xeon).", "r²SCAN single point, with a search for lower electronic states, in the DFT code, 2 runs (152 atoms): 54 to 133 s each on one H200.", "PBEsol single point, with a search for lower electronic states, in the DFT code, 2 runs (152 atoms): 613 to 625 s each on 16 vCPUs (Intel Xeon, Intel Xeon 6975P-C).", "RPBE single point, with a search for lower electronic states, in the DFT code (152 atoms): 1,022 s on 16 vCPUs (AMD EPYC 9755).", "RPBE single point, with a search for lower electronic states, in the DFT code, 4 runs (152 to 153 atoms): 32 to 43 s each on one H100.", "r²SCAN relaxation, 5 runs (152 to 153 atoms): 24 to 29 s each on one H100.", "PBEsol single point, with a search for lower electronic states, in the DFT code, 3 runs (152 to 153 atoms): 32 to 34 s each on one H100."]}